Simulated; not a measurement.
{"series": "Adsorption of the disubstituted silanes, SiH2X2, on hydroxylated α-Al₂O₃(0001), with 15.3 bridging OH per nm²", "what_changes": "the group X", "about": "These values are gathered from the members' own records, and the series may have further members that aren't given here. A pair of members is compared in the methods that have both. The methods disagree on it if two put it in opposite orders, each by more than any stated margin, and it's otherwise too close to tell if one is within that margin. Signs are counted likewise. A percentage is null where the mean size is within the margin. Agreement between methods doesn't show that they're right.", "quantities": [{"quantity": "adsorption energy, in eV", "methods_and_checks": ["Plane-wave PAW DFT, with one adsorbate in a periodic slab's cell. A learned potential proposed the poses, r²SCAN+rVV10 relaxed the best, and the other functionals took its lowest structure, which they relaxed again on metals and left as it was elsewhere, so another form may be lower in them. Each value is for the lowest structure found in which the adsorbate stays whole, counted from the clean slab and the free adsorbate, and is negative for binding. A member that reacted in every start, or in effect in its lowest structure, is missing. Reactions weren't searched for and no barrier was calculated, so a member with no remark on a lower product may be only metastable too. Members can also differ in their cell, as each one's coverage shows, and unlike surfaces in their slab's thickness and in how fully they're ended."], "members": [{"member": "SiH2Me2", "note": "0.7 per nm²; no bond to the surface; its class is unchecked against measurements", "r²SCAN+rVV10": -0.41, "rev-vdW-DF2": -0.37, "RPBE-D3": -0.47, "HSE06-D3": -0.5, "ωB97M-V": -0.44}, {"member": "SiH2Cl2", "note": "0.7 per nm²; Si bonded to the surface's O at 1.74 Å, hydrogen-bonded, with 1 Al–O bond of the slab opened; its class is unchecked against measurements", "r²SCAN+rVV10": -0.57, "rev-vdW-DF2": -0.52, "RPBE-D3": -0.51, "HSE06-D3": -0.73, "ωB97M-V": -0.55}, {"member": "SiH2Br2", "note": "0.7 per nm²; Si bonded to the surface's O at 1.75 Å, hydrogen-bonded; its class is unchecked against measurements", "r²SCAN+rVV10": -0.7, "rev-vdW-DF2": -0.62, "RPBE-D3": -0.65, "HSE06-D3": -0.9, "ωB97M-V": -0.66}, {"member": "SiH2I2", "note": "0.7 per nm²; Si bonded to the surface's O at 1.75 Å, hydrogen-bonded; its class is unchecked against measurements", "r²SCAN+rVV10": -0.75, "rev-vdW-DF2": -0.65, "RPBE-D3": -0.7, "HSE06-D3": -1.02, "ωB97M-V": -0.73}, {"member": "SiH2(NMe2)2", "note": "0.7 per nm²; hydrogen-bonded; its class is unchecked against measurements", "r²SCAN+rVV10": -0.68, "rev-vdW-DF2": -0.61, "RPBE-D3": -0.73, "HSE06-D3": -0.75, "ωB97M-V": -0.74}, {"member": "SiH2(NEt2)2", "note": "0.7 per nm²; no bond to the surface; its class is unchecked against measurements", "r²SCAN+rVV10": -0.84, "rev-vdW-DF2": -0.73, "RPBE-D3": -0.94, "HSE06-D3": -0.95, "ωB97M-V": -0.92}, {"member": "SiH2(NHtBu)2", "note": "0.7 per nm²; hydrogen-bonded; its class is unchecked against measurements", "r²SCAN+rVV10": -0.99, "rev-vdW-DF2": -0.91, "RPBE-D3": -1.07, "HSE06-D3": -1.13, "ωB97M-V": -1.06}], "agreement": {"margin": 0.05, "all methods": {"on_each_member's_sign": {"agree": 7, "disagree": 0}, "on_each_pair's_order": {"agree": 14, "disagree": 2, "too_close_to_tell": 5}}, "rev-vdW-DF2 against r²SCAN+rVV10": {"on_each_member's_sign": {"agree": 7, "disagree": 0}, "on_each_pair's_order": {"agree": 18, "disagree": 0, "too_close_to_tell": 3}, "mean_difference": 0.0757, "mean_absolute_difference_as_percent_of_the_mean_size": 10.7, "mean_absolute_difference_in_changes_between_members_as_percent_of_their_mean_size": 13.6}, "RPBE-D3 against r²SCAN+rVV10": {"on_each_member's_sign": {"agree": 7, "disagree": 0}, "on_each_pair's_order": {"agree": 17, "disagree": 0, "too_close_to_tell": 4}, "mean_difference": -0.0186, "mean_absolute_difference_as_percent_of_the_mean_size": 9.1, "mean_absolute_difference_in_changes_between_members_as_percent_of_their_mean_size": 36.2}, "HSE06-D3 against r²SCAN+rVV10": {"on_each_member's_sign": {"agree": 7, "disagree": 0}, "on_each_pair's_order": {"agree": 16, "disagree": 1, "too_close_to_tell": 4}, "mean_difference": -0.149, "mean_absolute_difference_as_percent_of_the_mean_size": 21.1, "mean_absolute_difference_in_changes_between_members_as_percent_of_their_mean_size": 37.0}, "ωB97M-V against r²SCAN+rVV10": {"on_each_member's_sign": {"agree": 7, "disagree": 0}, "on_each_pair's_order": {"agree": 18, "disagree": 0, "too_close_to_tell": 3}, "mean_difference": -0.0229, "mean_absolute_difference_as_percent_of_the_mean_size": 6.5, "mean_absolute_difference_in_changes_between_members_as_percent_of_their_mean_size": 26.4}}}]}